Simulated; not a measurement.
{"series": "Selective deposition: HfCp₂Me₂ [bis(cyclopentadienyl)dimethylhafnium] on a layer of Si(nPr)(OMe)₃ [trimethoxy(propyl)silane] on each surface", "what_changes": "the surface", "about": "These values are gathered from the members' own records, and the series may have further members that aren't given here. A pair of members is compared in the methods that have both. The methods disagree on it if two put it in opposite orders, each by more than any stated margin, and it's otherwise too close to tell if one is within that margin. Signs are counted likewise. A percentage is null where the mean size is within the margin. Agreement between methods doesn't show that they're right.", "quantities": [{"quantity": "the whole precursor's adsorption energy on the full layer, in eV", "methods_and_checks": ["Plane-wave PAW DFT on slabs in the DFT code. Learned potentials proposed the structures, r²SCAN+rVV10 converged them, and any other method is a single point on those. Energies have no zero-point terms. Each member has the fastest of its searched reactions, by transition-state theory at 250 °C and 10 Pa, so the sort can change along the series. A product can fall back until its by-product leaves, or until a further step uses it up, which is assumed to take a second. An H atom that splits off an arriving molecule on a metal is assumed not to return. The layer is one packing in a small periodic cell, on an ideal slab, and a missing molecule repeats in every cell. A real layer has a range of gaps, and boundaries and dirt, and can spread aside to make room. A co-reactant can also change it, as by hydrolysing a silane's remaining ligands. So these numbers don't say whether a real film grows. No barrier in a layer has been checked against a measurement. Forty cases on layers were searched again, from another seed and with twice the effort. In r²SCAN+rVV10, 76 bound states moved by 0.06 eV on average (5% of the binding), and three were lower by 0.2 to 0.9 eV. 126 reactions' tops moved by 0.15 eV (13% of their mean distance from the gas's level): 12 were lower by 0.2 to 1.3 eV, and 14 higher by 0.2 to 1.0. So the fastest rate at 250 °C moved over a hundredfold on 17 of 75 faces. Both searches share their potentials and their rules for sites, and can miss the same path. These are calculated steps on ideal slabs, and no forecast of whether or where a film grows, even where the methods agree. A rule that we built on such steps called 22 of 50 published cases of selective deposition rightly (44%), where always saying “no selectivity” gets 25."], "members": [{"member": "amorphous HfO₂ with 6.7 OH per nm²", "r²SCAN+rVV10": -0.66, "rev-vdW-DF2": -0.6, "optB88-vdW": -0.89, "HSE06-D3(BJ)": -0.73, "ωB97M-V": -0.79}, {"member": "amorphous SiO₂ with 4.1 OH per nm²", "r²SCAN+rVV10": -0.59, "rev-vdW-DF2": -0.56, "optB88-vdW": -0.83, "HSE06-D3(BJ)": -0.64, "ωB97M-V": -0.7}, {"member": "bare Ru(0001)", "r²SCAN+rVV10": -0.69, "rev-vdW-DF2": -0.57, "optB88-vdW": -0.84}]}, {"quantity": "the energy of the fastest reaction's top on the full layer, from the reactants, in eV", "methods_and_checks": ["Plane-wave PAW DFT on slabs in the DFT code. Learned potentials proposed the structures, r²SCAN+rVV10 converged them, and any other method is a single point on those. Energies have no zero-point terms. Each member has the fastest of its searched reactions, by transition-state theory at 250 °C and 10 Pa, so the sort can change along the series. A product can fall back until its by-product leaves, or until a further step uses it up, which is assumed to take a second. An H atom that splits off an arriving molecule on a metal is assumed not to return. The layer is one packing in a small periodic cell, on an ideal slab, and a missing molecule repeats in every cell. A real layer has a range of gaps, and boundaries and dirt, and can spread aside to make room. A co-reactant can also change it, as by hydrolysing a silane's remaining ligands. So these numbers don't say whether a real film grows. No barrier in a layer has been checked against a measurement. Forty cases on layers were searched again, from another seed and with twice the effort. In r²SCAN+rVV10, 76 bound states moved by 0.06 eV on average (5% of the binding), and three were lower by 0.2 to 0.9 eV. 126 reactions' tops moved by 0.15 eV (13% of their mean distance from the gas's level): 12 were lower by 0.2 to 1.3 eV, and 14 higher by 0.2 to 1.0. So the fastest rate at 250 °C moved over a hundredfold on 17 of 75 faces. Both searches share their potentials and their rules for sites, and can miss the same path. These are calculated steps on ideal slabs, and no forecast of whether or where a film grows, even where the methods agree. A rule that we built on such steps called 22 of 50 published cases of selective deposition rightly (44%), where always saying “no selectivity” gets 25."], "members": [{"member": "amorphous HfO₂ with 6.7 OH per nm²", "note": "O–H* + HfCp₂Me₂ → O–Hf(C₅H₅)₂Me* + CH₄. Its top is a constrained structure, and no saddle. Somewhere on its path other bonds changed too, or an inhibitor was pushed up.", "rev-vdW-DF2": 3.35, "optB88-vdW": 3.04, "HSE06-D3(BJ)": 3.04, "ωB97M-V": 3.19}, {"member": "amorphous SiO₂ with 4.1 OH per nm²", "note": "O–[C₅H₁₃O₂Si]* + HfCp₂Me₂ → O–Hf(C₅H₅)₂Me* + [C₅H₁₃O₂Si]Me, where the inhibitor's group is in square brackets. Its top is a constrained structure, and no saddle.", "r²SCAN+rVV10": 2.6, "rev-vdW-DF2": 2.79, "optB88-vdW": 2.46, "HSE06-D3(BJ)": 2.81, "ωB97M-V": 2.35}, {"member": "bare Ru(0001)", "note": "HfCp₂Me₂ → C₁₂H₁₅Hf* + H*, by C–H scission. Somewhere on its path inhibitors have moved across the face, with no barrier calculated for that.", "r²SCAN+rVV10": 0.44, "rev-vdW-DF2": 0.9, "optB88-vdW": 0.79}]}, {"quantity": "the whole precursor's adsorption energy on the layer with one molecule missing, in eV", "methods_and_checks": ["Plane-wave PAW DFT on slabs in the DFT code. Learned potentials proposed the structures, r²SCAN+rVV10 converged them, and any other method is a single point on those. Energies have no zero-point terms. Each member has the fastest of its searched reactions, by transition-state theory at 250 °C and 10 Pa, so the sort can change along the series. A product can fall back until its by-product leaves, or until a further step uses it up, which is assumed to take a second. An H atom that splits off an arriving molecule on a metal is assumed not to return. The layer is one packing in a small periodic cell, on an ideal slab, and a missing molecule repeats in every cell. A real layer has a range of gaps, and boundaries and dirt, and can spread aside to make room. A co-reactant can also change it, as by hydrolysing a silane's remaining ligands. So these numbers don't say whether a real film grows. No barrier in a layer has been checked against a measurement. Forty cases on layers were searched again, from another seed and with twice the effort. In r²SCAN+rVV10, 76 bound states moved by 0.06 eV on average (5% of the binding), and three were lower by 0.2 to 0.9 eV. 126 reactions' tops moved by 0.15 eV (13% of their mean distance from the gas's level): 12 were lower by 0.2 to 1.3 eV, and 14 higher by 0.2 to 1.0. So the fastest rate at 250 °C moved over a hundredfold on 17 of 75 faces. Both searches share their potentials and their rules for sites, and can miss the same path. These are calculated steps on ideal slabs, and no forecast of whether or where a film grows, even where the methods agree. A rule that we built on such steps called 22 of 50 published cases of selective deposition rightly (44%), where always saying “no selectivity” gets 25."], "members": [{"member": "amorphous HfO₂ with 6.7 OH per nm²", "r²SCAN+rVV10": -1.04, "rev-vdW-DF2": -0.91, "optB88-vdW": -1.27, "HSE06-D3(BJ)": -1.15, "ωB97M-V": -1.19}, {"member": "amorphous SiO₂ with 4.1 OH per nm²", "r²SCAN+rVV10": -0.77, "rev-vdW-DF2": -0.72, "optB88-vdW": -1.07, "HSE06-D3(BJ)": -0.84, "ωB97M-V": -0.89}, {"member": "bare Ru(0001)", "r²SCAN+rVV10": -1.61, "rev-vdW-DF2": -1.33, "optB88-vdW": -1.38}]}, {"quantity": "the energy of the fastest reaction's top on the layer with one molecule missing, from the reactants, in eV", "methods_and_checks": ["Plane-wave PAW DFT on slabs in the DFT code. Learned potentials proposed the structures, r²SCAN+rVV10 converged them, and any other method is a single point on those. Energies have no zero-point terms. Each member has the fastest of its searched reactions, by transition-state theory at 250 °C and 10 Pa, so the sort can change along the series. A product can fall back until its by-product leaves, or until a further step uses it up, which is assumed to take a second. An H atom that splits off an arriving molecule on a metal is assumed not to return. The layer is one packing in a small periodic cell, on an ideal slab, and a missing molecule repeats in every cell. A real layer has a range of gaps, and boundaries and dirt, and can spread aside to make room. A co-reactant can also change it, as by hydrolysing a silane's remaining ligands. So these numbers don't say whether a real film grows. No barrier in a layer has been checked against a measurement. Forty cases on layers were searched again, from another seed and with twice the effort. In r²SCAN+rVV10, 76 bound states moved by 0.06 eV on average (5% of the binding), and three were lower by 0.2 to 0.9 eV. 126 reactions' tops moved by 0.15 eV (13% of their mean distance from the gas's level): 12 were lower by 0.2 to 1.3 eV, and 14 higher by 0.2 to 1.0. So the fastest rate at 250 °C moved over a hundredfold on 17 of 75 faces. Both searches share their potentials and their rules for sites, and can miss the same path. These are calculated steps on ideal slabs, and no forecast of whether or where a film grows, even where the methods agree. A rule that we built on such steps called 22 of 50 published cases of selective deposition rightly (44%), where always saying “no selectivity” gets 25."], "members": [{"member": "amorphous HfO₂ with 6.7 OH per nm²", "note": "O–H* + HfCp₂Me₂ → O–Hf(C₅H₅)₂Me* + CH₄. Somewhere on its path other bonds changed too, or an inhibitor was pushed up.", "r²SCAN+rVV10": 0.39, "rev-vdW-DF2": 0.56, "optB88-vdW": 0.12, "HSE06-D3(BJ)": 0.38, "ωB97M-V": 0.32}, {"member": "amorphous SiO₂ with 4.1 OH per nm²", "note": "O–H* + HfCp₂Me₂ → O–Hf(C₅H₅)₂Me* + CH₄.", "r²SCAN+rVV10": 0.07, "rev-vdW-DF2": 0.27, "optB88-vdW": -0.15, "HSE06-D3(BJ)": 0.15, "ωB97M-V": -0.01}, {"member": "bare Ru(0001)", "note": "HfCp₂Me₂ → C₁₂H₁₅Hf* + H*, by C–H scission.", "r²SCAN+rVV10": -1.17, "rev-vdW-DF2": -0.85, "optB88-vdW": -0.95}]}]}